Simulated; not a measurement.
{"series": "Pairs of a vacancy of Te with a defect on a site of Te in zinc-blende CdTe, at the charge +1", "what_changes": "the partner", "about": "These values are gathered from the members' own records, and the series may have further members that aren't given here. A pair of members is compared in the methods that have both. The methods disagree on it if two put it in opposite orders, each by more than any stated margin, and it's otherwise too close to tell if one is within that margin. Signs are counted likewise. A percentage is null where the mean size is within the margin. Agreement between methods doesn't show that they're right.", "quantities": [{"quantity": "the relaxation volume with the Fermi level tied to the conduction band's edge, in Å³", "methods_and_checks": ["Plane-wave PAW DFT, from supercells' stresses, with each method on its own lattice. Against measurements, and as a share of their mean size, HSE06 missed the volumes of 12 dopants in Si, Ge, GaAs and diamond by 20% on average, the pressure shifts of 16 levels in Si, Ge, GaAs and InP by 19%, and the traceless dipoles of 6 defects in Si and diamond by 26%, with every clear sign right. Most of those levels' shifts are largely the band's own. No other host was checked, and so no oxide or nitride."], "members": [{"member": "As on a site of Te", "HSE06": 31.2, "DD-r²SCAN": 29.7, "r²SCAN": 29.1}, {"member": "P on a site of Te", "HSE06": 23.7, "DD-r²SCAN": 22.5, "r²SCAN": 21.7}], "agreement": {"margin": 0.7, "all methods": {"on_each_member's_sign": {"agree": 2, "disagree": 0}, "on_each_pair's_order": {"agree": 1, "disagree": 0}}, "DD-r²SCAN against HSE06": {"on_each_member's_sign": {"agree": 2, "disagree": 0}, "on_each_pair's_order": {"agree": 1, "disagree": 0}, "mean_difference": -1.35, "mean_absolute_difference_as_percent_of_the_mean_size": 4.9, "mean_absolute_difference_in_changes_between_members_as_percent_of_their_mean_size": 4.0}, "r²SCAN against HSE06": {"on_each_member's_sign": {"agree": 2, "disagree": 0}, "on_each_pair's_order": {"agree": 1, "disagree": 0}, "mean_difference": -2.05, "mean_absolute_difference_as_percent_of_the_mean_size": 7.5, "mean_absolute_difference_in_changes_between_members_as_percent_of_their_mean_size": 1.3}}}]}